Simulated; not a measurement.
{"property": "energy of slip along a plane", "host": "Ru", "host_structure": "hcp", "slip": "slip by 1/3[-1 2 -1 0] on (1 0 -1 0)", "condition": "−2% of biaxial strain", "series": ["The slip by 1/3[-1 2 -1 0] on (1 0 -1 0) in hcp Ru, by biaxial strain"], "definition": "It's the generalised stacking-fault energy: the excess over the perfect crystal, for each unit of area, as the crystal above a plane slips on that below. Its highest value is the unstable fault energy, and isn't a dislocation's Peierls barrier. On the straight path the atoms and the cell relax only along the normal. Its second half mirrors its first. On the free path they also relax sideways, at right angles to the vector. No atom relaxes along the vector, and the plane keeps its smallest cell, so a lower route may exist. The strain lies in the fault's plane, and the crystal is free along the normal.", "method": "r²SCAN, with plane waves and PAW, in a leaning periodic cell of 18 atoms with no vacuum, and one slip plane in its 21 Å. The learned potential PET-MAD mapped 121 shifts, up to 0.9 Å to either side of the straight path, in the unstrained neutral crystal. Its lowest route gave the free path's starts. The plane waves faded out smoothly about a cutoff of 450 eV, with Gaussian smearing of 0.2 eV, and energies are taken to zero width. It was relaxed on 17×11×2 k-points, and its energy is on 32×21×4. The DFT code's search for lower electronic states ran on each final structure, and included magnetic ones. PBEsol, RPBE and LDA repeated the highest points as single points on r²SCAN's structures, at 360, 360 and 360 eV. The structures were scaled by 0.996 for PBEsol, 1.011 for RPBE and 0.990 for LDA, which brings the pure host to that functional's own volume. There is no spin–orbit coupling, and no vibration or temperature. Neighbours are listed out to 3.22 Å, or to 1.22 times the nearest one's distance if that is more.", "known_errors": "The energy of slip hasn't been checked against measurements. Cells half as long again moved six curves' tops by 0.3% on average. A search on a wider grid, with about four times the points, found no lower unbroken path for any of 20 curves drawn at random. The effect of strain or of carriers hasn't been checked against measurements.", "geometry_r2SCAN": {"vector_in_the_printed_cells_ang": [-2.65, 0.0, 0.0], "its_length_ang": 2.65, "gap_between_the_atomic_planes_ang": 1.569}, "straight_path": {"highest_energy_mJ_per_m2": {"r2SCAN": 1059, "PBEsol": 1095, "RPBE": 959, "LDA": 1131}, "agreement": "The methods agree on the sign. They span 172, or 16% of their mean size.", "its_share_of_the_vector": 0.38, "steepest_slope_r2SCAN_GPa": 17.26, "curve_r2SCAN": {"share_of_the_vector": [0.1, 0.2, 0.3, 0.38, 0.4, 0.5], "energy_mJ_per_m2": [232, 673, 989, 1059, 1056, 1017], "restoring_stress_GPa": [15.27, 15.46, 7.04, -0.06, -1.16, 0.0], "expansion_along_the_normal_ang": [0.03, 0.09, 0.16, 0.19, 0.2, 0.21], "shortest_distance_across_the_plane_ang": ["Ru–Ru 2.64", "Ru–Ru 2.62", "Ru–Ru 2.61", "Ru–Ru 2.59", "Ru–Ru 2.59", "Ru–Ru 2.57"]}, "at_the_highest_point_r2SCAN": {"on_the_coarser_mesh_mJ_per_m2": 1058, "nearest_inequivalent_atoms": [{"element": "Ru", "height_ang": -4.05, "neighbours_ang": "4 Ru at 2.604, 2 Ru at 2.619, 2 Ru at 2.650, 2 Ru at 2.656, 2 Ru at 2.734", "bader_charge_e": 0.0}, {"element": "Ru", "height_ang": -3.23, "neighbours_ang": "2 Ru at 2.564, 4 Ru at 2.604, 2 Ru at 2.650, 2 Ru at 2.736, 2 Ru at 2.748", "bader_charge_e": 0.01}, {"element": "Ru", "height_ang": -1.75, "neighbours_ang": "2 Ru at 2.564, 1 Ru at 2.594, 4 Ru at 2.639, 2 Ru at 2.650, 2 Ru at 2.656", "bader_charge_e": 0.0}, {"element": "Ru", "height_ang": -0.83, "neighbours_ang": "1 Ru at 2.594, 4 Ru at 2.639, 2 Ru at 2.650, 2 Ru at 2.748, 2 Ru at 2.849, 2 Ru at 3.131", "bader_charge_e": -0.01}], "cell_ang": [[2.65, 0.0, 0.0], [0.0, 4.177, 0.0], [0.318, 0.0, 21.554]], "atoms_ang": ["Ru 2.650 3.133 0.684", "Ru 1.325 1.044 1.488", "Ru 1.325 3.133 3.047", "Ru 2.650 1.044 3.859", "Ru 2.650 3.133 5.438", "Ru 1.325 1.044 6.253", "Ru 1.325 3.133 7.740", "Ru 2.650 1.044 8.660", "Ru 1.643 3.133 10.315", "Ru 0.318 1.044 11.235", "Ru 0.318 3.133 12.723", "Ru 1.643 1.044 13.537", "Ru 1.643 3.133 15.117", "Ru 0.318 1.044 15.928", "Ru 0.318 3.133 17.487", "Ru 1.643 1.044 18.291", "Ru 1.643 3.133 19.863", "Ru 0.318 1.044 20.667"]}}, "free_path": {"highest_energy_mJ_per_m2": {"r2SCAN": 1059, "PBEsol": 1094, "RPBE": 958, "LDA": 1130}, "agreement": "The methods agree on the sign. They span 172, or 16% of their mean size.", "its_share_of_the_vector": 0.63, "curve_r2SCAN": {"share_of_the_vector": [0.1, 0.2, 0.3, 0.4, 0.5, 0.6, 0.63, 0.7, 0.8, 0.9], "energy_mJ_per_m2": [232, 673, 989, 1039, 950, 1039, 1059, 989, 673, 232], "restoring_stress_GPa": [15.27, 15.46, 7.08, -4.19, 0.0, 4.19, -0.65, -7.08, -15.46, -15.27], "expansion_along_the_normal_ang": [0.03, 0.09, 0.16, 0.2, 0.2, 0.2, 0.19, 0.16, 0.09, 0.03], "move_to_the_side_ang": [0.0, 0.0, 0.0, 0.32, 0.44, 0.32, 0.0, 0.0, 0.0, 0.0], "shortest_distance_across_the_plane_ang": ["Ru–Ru 2.64", "Ru–Ru 2.62", "Ru–Ru 2.61", "Ru–Ru 2.61", "Ru–Ru 2.62", "Ru–Ru 2.61", "Ru–Ru 2.60", "Ru–Ru 2.61", "Ru–Ru 2.62", "Ru–Ru 2.64"]}, "at_the_highest_point_r2SCAN": {"on_the_coarser_mesh_mJ_per_m2": 1057, "nearest_inequivalent_atoms": [{"element": "Ru", "height_ang": -4.05, "neighbours_ang": "4 Ru at 2.604, 2 Ru at 2.619, 2 Ru at 2.650, 2 Ru at 2.657, 2 Ru at 2.734", "bader_charge_e": 0.0}, {"element": "Ru", "height_ang": -3.23, "neighbours_ang": "2 Ru at 2.565, 4 Ru at 2.604, 2 Ru at 2.650, 2 Ru at 2.737, 2 Ru at 2.744", "bader_charge_e": 0.01}, {"element": "Ru", "height_ang": -1.74, "neighbours_ang": "2 Ru at 2.565, 1 Ru at 2.596, 4 Ru at 2.637, 2 Ru at 2.650, 2 Ru at 2.657", "bader_charge_e": 0.0}, {"element": "Ru", "height_ang": -0.83, "neighbours_ang": "1 Ru at 2.596, 4 Ru at 2.637, 2 Ru at 2.650, 2 Ru at 2.744, 2 Ru at 2.842, 2 Ru at 3.147", "bader_charge_e": -0.01}], "cell_ang": [[2.65, 0.0, 0.0], [0.0, 4.177, 0.0], [-0.345, 0.002, 21.55]], "atoms_ang": ["Ru 0.000 3.006 0.680", "Ru 1.325 0.918 1.485", "Ru 1.325 3.006 3.044", "Ru 0.000 0.918 3.854", "Ru 0.000 3.006 5.435", "Ru 1.325 0.918 6.250", "Ru 1.325 3.007 7.738", "Ru 0.000 0.918 8.653", "Ru 0.981 3.009 10.311", "Ru 2.306 0.920 11.226", "Ru 2.306 3.009 12.714", "Ru 0.981 0.920 13.529", "Ru 0.981 3.009 15.109", "Ru 2.306 0.920 15.920", "Ru 2.306 3.009 17.479", "Ru 0.981 0.920 18.284", "Ru 0.981 3.009 19.855", "Ru 2.306 0.920 20.658"]}}, "perfect_crystal_r2SCAN": {"space_group": "P6_3/mmc (194)", "unstrained_cell_to_which_the_indices_refer": {"a_ang": 2.704, "b_ang": 2.704, "c_ang": 4.263, "alpha": 90.0, "beta": 90.0, "gamma": 120.0}, "bulk_modulus_at_fixed_shape_and_sites_GPa": 338, "stress_xx_yy_zz_GPa_tension_positive": [-14.8, -16.4, 0.0], "atoms": [{"element": "Ru", "neighbours_ang": "4 Ru at 2.601, 2 Ru at 2.612, 2 Ru at 2.650, 4 Ru at 2.718", "bader_charge_e": 0.0}]}, "run_times": ["r²SCAN relaxation of the perfect crystal, in the DFT code (2 atoms): 19 s on 8 vCPUs (AMD EPYC).", "a search of paths of slip on the learned potential PET-MAD (12 atoms): 28 s on 16 vCPUs (Intel Xeon).", "r²SCAN single points of the perfect crystal, in the DFT code (18 atoms): 429 s on 8 vCPUs (AMD EPYC).", "r²SCAN relaxations and single points along a slip, in the DFT code, 3 runs (18 atoms): 279 to 1,181 s each on 16 vCPUs (AMD EPYC).", "r²SCAN relaxations and single points along a slip, in the DFT code, in which at least one calculation stopped for want of memory, 2 runs (18 atoms): 584 to 4,135 s each on 16 vCPUs (AMD EPYC).", "PBEsol search for the perfect crystal's volume, in the DFT code (2 atoms): 7 s on 8 vCPUs (AMD EPYC).", "PBEsol single points on r²SCAN's structures, in the DFT code (18 atoms): 312 s on 16 vCPUs (AMD EPYC).", "RPBE search for the perfect crystal's volume, in the DFT code (2 atoms): 9 s on 8 vCPUs (AMD EPYC).", "RPBE single points on r²SCAN's structures, in the DFT code (18 atoms): 422 s on 16 vCPUs (AMD EPYC).", "LDA search for the perfect crystal's volume, in the DFT code (2 atoms): 7 s on 8 vCPUs (AMD EPYC).", "LDA single points on r²SCAN's structures, in the DFT code (18 atoms): 355 s on 16 vCPUs (AMD EPYC)."]}